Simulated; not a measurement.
{"formula": "Sc2Ni2Rh4P", "space_group": "I4/mmm", "property": "magnetic ground state among collinear orders", "method": {"name": "r²SCAN", "program": "dft", "known_error": "On metals of V to Ni other than oxides and halides in our tests, it told rightly whether a magnet has a net moment or is an antiferromagnet in 82 of 96, made strong magnets' net moments 14% too large on average, and gave moments to 13 of 22 that have no magnetic order. Its competing phases and elements may have used one too. Put on one zero, their energies agreed within 0.13 meV per atom in nine of ten, but about one magnetic run in fifty ended in another state."}, "notes": ["The moments are spins alone, and a site's is that within a sphere whose radius is about 0.4 of its atom's shortest bond.", "Moments that are too large can reverse the polarisation's sign, as they do in iron.", "In our tests r²SCAN made most magnetic metals' net moments too large, a few by over half. A weak moment can be several times too large, and even a large one may not be real."], "caution": "Some of these results are doubtful; see the notes after them.", "structure": {"cell": {"a": 5.805, "c": 7.696}, "sites": [["Sc", "4d", 0, 0.5, 0.25], ["Ni", "4e", 0, 0, 0.2717], ["Rh", "8h", 0.2664, 0.2664, 0], ["P", "2a", 0, 0, 0]], "relaxed_in": "r²SCAN", "starting_structure": "a guess, made by putting other elements into another crystal's structure, and relaxing or resizing it with learned potentials"}, "values": {"magnetic_order": "ferromagnetic", "kind_of_order_is_decided_in_this_method": false, "net_moment_μB_per_formula_unit": 0.48, "magnetisation_T": 0.043, "site_moments_μB": {"Ni": 0.18, "Rh": 0.06}, "spin_polarisation_at_fermi_level_percent": -55, "list_of_orders": [{"order": "parallel spins", "energy_meV_per_magnetic_atom": 0}, {"order": "spins opposed in all of the Ni–Ni pairs at 3.51 Å", "energy_meV_per_magnetic_atom": 2.9}, {"order": "no moments", "energy_meV_per_magnetic_atom": 4.1}]}, "ground_state": {"method": "r²SCAN", "program": "dft", "energy_above_hull_meV_per_atom": 0}, "notes_on_the_results": {"notes": ["By their coarse meshes of k-points, the list's energies can be several meV off.", "The polarisation is averaged over about 0.1 eV, and is negative since it favours the minority spin.", "The magnetic order is undecided, since the lowest states are too close to rank with confidence. One of them has opposed spins and no net moment, and the values are for another. DFT often gives a metal weak moments that the real one lacks, so this one's may not be real.", "This is the lowest state found from nine collinear starts. The list's distances and energies, per Ni, are from rougher runs with fewer k-points, on the structure relaxed from parallel spins. With the two compared states relaxed and with the full k-points, the best other state lies 1.1 meV per Ni higher."]}}